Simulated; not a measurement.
{"formula": "YPd3Sb2", "space_group": "C2/m", "property": "Bader charges", "method": {"name": "r²SCAN, with Bader's analysis of the density", "program": "our DFT code", "known_error": "In our tests on over 100 crystals, our DFT code's and VASP's mean charges of an element differed by 0.01 e in the median, and by about 0.3 e at most, in perchlorates, where our DFT code's match a calculation with all the electrons."}, "notes": ["Sites are numbered by element in the order of the structure's list, and are given only where an element's atoms differ by 0.05 e or more.", "A Bader charge is not an oxidation state: in a salt it's usually smaller, and in an alloy it also counts how the atoms share the space.", "Our own script averages the atoms' charges, and gives any maximum of the density on a bond between two like atoms of a non-metal or metalloid to those atoms.", "Electrons between the atoms, as in an electride, count as an atom's unless the density has a maximum there.", "The values leave out spin–orbit coupling."], "structure": {"cell": {"a": 17.463, "b": 4.261, "c": 10.277, "beta": 106.96}, "sites": [["Y", "2a", 0, 0, 0], ["Y", "4i", 0.1606, 0, 0.7046], ["Pd", "2d", 0, 0.5, 0.5], ["Pd", "4i", 0.0427, 0, 0.3257], ["Pd", "4i", 0.2166, 0, 0.3922], ["Pd", "4i", 0.3179, 0, 0.0331], ["Pd", "4i", 0.3899, 0, 0.8172], ["Sb", "4i", 0.195, 0, 0.1304], ["Sb", "4i", 0.3621, 0, 0.5458], ["Sb", "4i", 0.457, 0, 0.2164]], "relaxed_in": "r²SCAN", "starting_structure": "a guess, made by putting other elements into a known structure and scaling its cell"}, "values": {"mean_charges_e": {"Y": 1.77, "Pd": -0.53, "Sb": -0.09}, "charges_of_unlike_sites_e": {"Pd1": -0.47, "Pd2": -0.45, "Pd3": -0.56, "Pd4": -0.6, "Pd5": -0.54, "Sb1": -0.03, "Sb2": 0.09, "Sb3": -0.33}, "mean_basin_volumes_Å3": {"Y": 16.8, "Pd": 19.6, "Sb": 23.1}}, "ground_state": {"method": "r²SCAN", "program": "our DFT code", "energy_above_hull_meV_per_atom": 62, "magnetic_order": "none"}, "run_times": {"this_property": ["Our DFT code, r²SCAN single point with Bader charges (18 atoms, 288 k-points): 44 s on 16 vCPUs (Intel Xeon)."]}}